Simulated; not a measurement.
{"film": "amorphous In–Ga–Zn oxide (In:Ga:Zn = 3:2:1)", "defect": "one Cl in place of an O", "method": "Plane-wave PAW DFT in our DFT code, at the one k-point (¼, ¼, ¼) and at the film's own fixed lattice. r²SCAN found the structures, with the middle of a smooth cutoff at 330 eV in the searches and then at 540 eV. HSE06, DD-PBE0 and HISS are single points at those structures, at 510 eV. DD-PBE0 has 1/ε∞ = 0.267 of exact exchange, by the film's calculated ε∞, and HISS is a double range-separated hybrid. An even number of electrons was relaxed without spin, and then tested for a lower magnetic state in r²SCAN, but not in the hybrids. \"HSE06, relaxed\" is no single point, but has each structure converged again in HSE06. At each charge DFT relaxed starting structures about the site. Where a first round of those gave a form of the wanted sort, with an even number of electrons, a learned potential proposed more. The lowest form of that sort was taken, which needn't be the lowest in the cell. Where hops were searched, it then settled, step by step, into any lower minimum that it reaches with its charge kept, either over less than 0.2 eV or, if that minimum is no hop away, by a way no higher than its lowest hop. The film wasn't annealed about it. At +1 it's the ion Cl⁻ at the chosen O's site, or within 2.5 Å of it. At −1, r²SCAN searched for a form that traps two further electrons on metals, of which one lies within 4.2 Å of that site or of the ion. Where there is none, or the level (+1/−1) lies over the conduction edge, it's a shallow donor as far as this search shows, and any such trap is at most metastable. Its starts had the ion at or beside its site, so that form and level are for an ion that has had no time to diffuse away. Parting into a neutral vacancy and a distant ion is often lower, and is estimated apart, where both were calculated. That adds the vacancy's formation energy to that of the added ion that is its cell's lowest in r²SCAN, with no interaction or barrier. Charge 0 wasn't searched, since all three traps of one electron that we tested gave it to the band in a larger cell. A hop moves the defect by over 1.5 Å, or changes which anions are bonded to each other. It keeps its charge all the way, and in r²SCAN has a barrier back of at least 0.15 eV. Ways on which the charge leaves for a band weren't aimed at, and don't count. A move of under 2.5 Å counts only if the ion both loses a metal and gains one. Changing places with an O was hardly searched. A hop may only cross the void that it's in, and leaving that can take several times as much, so the lowest doesn't show how mobile it is. Its hops were aimed at places between the film's atoms. Most leave its own site vacant, though an O may move in. Those by way of a second vacancy, which may be far lower, weren't searched. A hop's barrier is r²SCAN's highest saddle over the start, with no zero-point energy or correction for images. Where it has several, those within 0.1 eV of that one were tested too, and some lower ones, as where its prefactor is large. Its rate adds the waiting time over any of them that lengthens the wait by a quarter or more in some method. An untested one may still be the slowest. A rate is along that one way, and counts no time in any minimum but the start. A hop's end may fall further. A single hop may be undone, so these aren't the activation energies of diffusion. Rates are from harmonic transition-state theory with quantum modes and no thermal expansion, times Skodje and Truhlar's tunnelling factor for a parabolic barrier. A prefactor is one saddle's rate divided by exp(−barrier/kT), so it includes the zero-point energy, which the barrier leaves out. Every method's rate has r²SCAN's prefactor, in which any other mode within 15 cm⁻¹ of zero counts as 15. A hop is a site's lowest of its sort in r²SCAN, even where the defect would sooner ionise. A site has no value where none of that sort was converged, and may have none where its search suggests a lower one, so those that have one needn't be typical. Nor has it one in a method in which the hop is shallow, with a filled level at its start or a counted saddle over the conduction edge or within 0.3 eV of it. Of a site's hops that end with the same sort of bonds among anions, only the lowest counts, and none does where a lower way was left unjoined. Two sites that lead to one form and hop count once. Each quantity is over the sites that have it in all the methods shown, if there are at least four, and a method that lacks over a fifth of its sites isn't shown. Any groups are by the metals about the defect's anion at the start.", "film's_making": "The film is modelled by 8 cubic, periodic and stoichiometric cells of 174 atoms, with no surface and no hydrogen of their own. A learned potential cooled each from a melt, at 10 K/ps from 1,900 to 700 K, at no pressure. r²SCAN relaxed the cells to zero pressure, though a cube keeps a shear stress of about 1 GPa, and aged them: it put a vacancy (neutral, and +2) or a proton at each O, or a hydride beside each metal atom, relaxed, undid that and relaxed again, and kept any form that was over 0.04 eV lower with no O–O or metal–metal bond. A wider search can still find lower ones. A sputtered or ALD film isn't made so, and its structure may differ.", "known_errors": {"hops": "At 14 sites of seven such defects in two compositions, r²SCAN's search was repeated with about twice the starts and paths. Two, of F and Cl in an O's place, found lower starts and hadn't ended. Of the others' 14 lowest barriers, eight stayed within 0.05 eV, and six fell, by 3 to 23%, so a lower hop is often missed. Converged again in cells four times as large, in r²SCAN at the lower cutoff, 13 barriers moved by 0.06 eV (root mean square; 4% of their mean), and one of them by about 20%. Another, which moves 26 atoms, didn't converge there. At the same structures, 94 r²SCAN barriers, none of them O₂'s, differed in VASP by 0.05 eV (root mean square; 4% of their mean), and the oxide ion's by 9%. Against the RPA at the same structures, 131 barriers of F, Cl, N₂ and the oxide ion differed by 8% in r²SCAN, 4% in HSE06, 5% in DD-PBE0 and 14% in HISS (root mean squares, over their mean of 1.3 eV). These defects' prefactors weren't tested, and nor was the harmonic approximation."}, "lab_check": {"hops": "We know of no measured barrier or rate that is surely this defect's, so these values are unchecked."}, "density_g/cm³": 6.15, "sites": "8 in 8 cells, each an O that was chosen at random, apart from its cell's others", "sites_at_which_a_hop_was_found,_by_charge": {"+1": 7}, "the barrier of the lowest hop found at charge +1 (Cl moves to another place), in eV": {"sites": 7, "mean": {"r²SCAN": 1.62, "HSE06": 1.66, "DD-PBE0": 1.67, "HISS": 1.82, "HSE06, relaxed": 1.65}, "standard_deviation": {"r²SCAN": 1.07, "HSE06": 1.1, "DD-PBE0": 1.11, "HISS": 1.23, "HSE06, relaxed": 1.08}, "least": {"r²SCAN": 0.7, "HSE06": 0.66, "DD-PBE0": 0.66, "HISS": 0.68, "HSE06, relaxed": 0.66}, "most": {"r²SCAN": 3.52, "HSE06": 3.69, "DD-PBE0": 3.74, "HISS": 4.17, "HSE06, relaxed": 3.66}}, "log10 of the rate per second of the lowest hop found at charge +1 (Cl moves to another place), at 100 °C": {"sites": 7, "mean": {"r²SCAN": -8.7, "HSE06": -9.2, "DD-PBE0": -9.4, "HISS": -11.4, "HSE06, relaxed": -9.1}, "standard_deviation": {"r²SCAN": 14.0, "HSE06": 14.1, "DD-PBE0": 14.3, "HISS": 15.8, "HSE06, relaxed": 14.0}}, "log10 of the rate per second of the lowest hop found at charge +1 (Cl moves to another place), at 250 °C": {"sites": 7, "mean": {"r²SCAN": -2.4, "HSE06": -2.8, "DD-PBE0": -3.0, "HISS": -4.4, "HSE06, relaxed": -2.7}, "standard_deviation": {"r²SCAN": 9.9, "HSE06": 9.9, "DD-PBE0": 10.1, "HISS": 11.1, "HSE06, relaxed": 9.8}}, "log10 of the rate per second of the lowest hop found at charge +1 (Cl moves to another place), at 400 °C": {"sites": 7, "mean": {"r²SCAN": 1.0, "HSE06": 0.8, "DD-PBE0": 0.6, "HISS": -0.5, "HSE06, relaxed": 0.8}, "standard_deviation": {"r²SCAN": 7.6, "HSE06": 7.6, "DD-PBE0": 7.7, "HISS": 8.5, "HSE06, relaxed": 7.5}}}